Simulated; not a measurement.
{"formula": "Ag2MnSnS4", "space_group": "I-4", "property": "magnetic ground state among collinear orders", "method": {"name": "r²SCAN", "program": "dft", "known_error": "On insulators without a U in our tests, it told rightly whether a magnet has a net moment or is an antiferromagnet in 124 of 135, missed measured ordered moments by 0.4 μB on average, and gave an order to 9 of 22 that really have none. Its competing phases and elements may have used one too. Put on one zero, their energies agreed within 0.13 meV per atom in nine of ten, but about one magnetic run in fifty ended in another state."}, "notes": ["The moments are spins alone, and a site's is that within a sphere whose radius is about 0.4 of its atom's shortest bond.", "The values with spin–orbit coupling rest on a further run, with no atom moved and the spins started along c. All the others leave it out."], "caution": "Some of these results are doubtful; see the notes after them.", "structure": {"cell": {"a": 5.824, "c": 11.134}, "sites": [["Ag", "2a", 0, 0, 0], ["Ag", "2c", 0, 0.5, 0.25], ["Mn", "2b", 0, 0, 0.5], ["Sn", "2d", 0, 0.5, 0.75], ["S", "8g", 0.2285, 0.2505, 0.6239]], "relaxed_in": "r²SCAN", "starting_structure": "a guess, made by putting other elements into another crystal's structure, and relaxing or resizing it with learned potentials"}, "values": {"magnetic_order": "antiferromagnetic", "kind_of_order_is_decided_in_this_method": true, "net_moment_μB_per_formula_unit": 0.0, "site_moments_μB": {"Mn": [4.17, -4.17]}, "with_spin_orbit": {"sizes_of_spin_moments_μB": {"Mn": 4.17}}, "without_it_on_the_same_k_points": {"sizes_of_spin_moments_μB": {"Mn": 4.17}}, "list_of_orders": [{"order": "spins opposed in half of the Mn–Mn pairs at 5.82 Å and half at 6.92 Å", "energy_meV_per_magnetic_atom": -7.7}, {"order": "the ground state's order (spins opposed in none of the Mn–Mn pairs at 5.82 Å and all at 6.92 Å)", "energy_meV_per_magnetic_atom": -7.6}, {"order": "spins opposed in all of the Mn–Mn pairs at 5.82 Å and half at 6.92 Å", "energy_meV_per_magnetic_atom": -4.5}, {"order": "parallel spins", "energy_meV_per_magnetic_atom": 0}]}, "ground_state": {"method": "r²SCAN", "program": "dft", "energy_above_hull_meV_per_atom": 0}, "notes_on_the_results": {"notes": ["By their coarse meshes of k-points, the list's energies can be several meV off.", "Spins are parallel out to 5.82 Å, and opposed in all of the Mn–Mn pairs at 6.92 Å and in none at 8.24 Å. The spins form alternating (001) layers, 5.6 Å apart.", "This is the lowest state found from four collinear starts. The list's distances and energies, per Mn, are from rougher runs with fewer k-points, on the structure relaxed from parallel spins. With the full k-points, and relaxed only where that promised a gain, this state lies 7.5 meV per Mn below parallel spins. Relaxing this order promised next to no gain, so its structure is the one to which the parallel start relaxed.", "Without a U, the gap in r²SCAN of a compound with moments on an open d shell can be several times too narrow."]}}